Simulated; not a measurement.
{"series": "Thermal ALD from Co2(CO)8 and Si3H8", "what_changes": "the film or its face", "about": "These values are gathered from the members' own records, and the series may have further members that aren't given here. A pair of members is compared in the methods that have both. The methods disagree on it if two put it in opposite orders, each by more than any stated margin, and it's otherwise too close to tell if one is within that margin. Signs are counted likewise. A percentage is null where the mean size is within the margin. Agreement between methods doesn't show that they're right.", "quantities": [{"quantity": "the lowest temperature at which the precursor by itself goes on depositing its metal, or a carbide, nitride, oxide or phosphide of it, in K", "methods_and_checks": ["Our own mean-field simulations of thermal ALD on one face of the film, every 25 °C from 50 to 650 °C, with rate constants from plane-wave DFT: rev-vdW-DF2's structures and vibrations, and each functional's single points. Doses are 10 Pa of the precursor for 2 s and 100 Pa of each co-reactant for 10 s. optB88-vdW is close kin to rev-vdW-DF2, and RPBE has no dispersion, which can give a molecule a false barrier to landing. The model has only the film's own surface and buries free carbon only where a quantity says so, so it can miss the decomposition that ends a real window. It assumes that by-products never return, so that an uphill cycle can run, that a dose of Si or B limits itself, and that just one layer of a compound film can react in a cycle, and mixes freely. It also assumes that H and a co-reactant's own species don't crowd the precursor's, though in DFT's layers they do. Many windows rest on that, so a note gives rev-vdW-DF2's value with shared crowding where it differs. Each cycle has its own list of steps, whose choice can change a carbon-bearing precursor's growth hundreds of times, and decide whether there is any. A full layer can jam, since a step's products need their whole size in it, which can give a false lack of growth. Growth can be very sensitive to those sizes: making one residue 7% smaller cut one cycle's a hundredfold, and giving fragments that differ only in H their own sizes, in place of one, moved some onsets by over 200 K, in several functionals alike. Growth counts as the film's where it's near its composition, the precursor doesn't go on depositing with its residues, and no one foreign solid stays favoured, with over one atom a nm² of its foreign elements on the face, through all the doses (in unlimited growth, the precursor's) of the last cycle, or of most of the last ones where they swing. One usually is after some dose, so a real film may be impure. Growth doesn't count as self-limited where a longer dose of the precursor, or of a co-reactant with Al or Zn, was found to raise the deposit steeply, to several layers. All four functionals put every checked deposition from a halide, a carbonyl or RuO4 too far uphill, by about half of its enthalpy's mean size, so a lack of growth, or etching, may be false even where they agree. This model missed our pass mark against published processes (70% of each outcome right, and temperatures within 50 K, better than guessing their median and 75% in order). So did an earlier version, whose cases guided its changes. It ran at its own doses, on flat faces, and is fitted to no case, but wasn't built blind to any. Growth counted, self-limited or not, at any temperature that the paper tried, unless one foreign solid stayed favoured. The figures are rev-vdW-DF2's. Its new cases are too few for a pass. Of 6 processes that grew the metal, it grew it in 3, but all of those are just old cases with one more dose. In 6 that grew an oxide or a nitride, it grew no metal, but nothing else either. For 7 precursors, its temperatures of decomposition were a mean 219 K from the published ones (42% of the absolute temperature; +162 K with its sign), or 120 K (23%; +40 K) if their carbon can become graphite, against 85 K for guessing their median. Many of the published ones are only upper bounds, and one is disputed. On the old cases, which are no test of the changes, it grew the metal in 19 of the 24 that did (RPBE in 4, and rev-vdW-DF2 in 2 if every adsorbate crowds every other), and wrongly in 3 of the 11 that didn't. It was off by 78 K (16%; +58 K) in 18 lowest reported temperatures of growth, against 47 K for guessing, and by 267 K (50%; +255 K) in 8 of decomposition, or 126 K (24%; +37 K) with graphite, against 86 K. Temperatures outside 50 to 650 °C count as those ends, and without graphite 9 of the 15 precursors didn't decompose below 650 °C. Most of the processes that grew the metal burn the ligands of Ru, Rh or Ir, and none confirms the model's growth from a chloride, or of a silicide or an aluminide. The model also missed our pass mark on published processes for Co, Cu, Ni, Pt, W and four nitrides, with no silicide or aluminide among them. They were listed beforehand, but the model was then changed after runs on closely related cycles, and a few weren't calculated. In rev-vdW-DF2 it grew the metal in 13 of 15 that did (7 if every adsorbate crowds every other, and 4 in RPBE), though two of those were only a Cu precursor's own decomposition. The count stayed at 13 until more of nitrogen's steps were added, which made it 14, but that came after these results had been seen, so the gain is no test. It grew the metal in just 2 of 12 more that had been set aside as poorer tests. It grew a conducting nitride in 2 of 10 that did, and only from 450 °C. Of 28 that gave an oxide, another nitride or nothing, it wrongly grew the conductor in 11 (4 with that crowding), and nothing in 14. With O₂ or O₃ as the only co-reactant, all 12 processes of Co, Cu, Ni and W really gave oxides, but it gave the metal in 7. It was off by a mean 122 K (23% of the absolute temperature; +89 K with its sign) in 11 lowest reported temperatures of growth, most of all on the nitrides, against 79 K for guessing their median. In 11 temperatures of decomposition, many only bounds and none on Cu or Ni, it was off by 264 K (51%; +264 K), or 135 K (26%; +84 K) with graphite, against 66 K. Those figures count as 650 °C the 2 that didn't grow below that, and the 7 that didn't decompose (1 with graphite)."], "members": [{"member": "CoSi(100)", "note": "Perhaps lower in RPBE. Any metal from the precursor by itself grows at this compound face's rates, though it would soon cover the face, so such growth may be false. The precursor's carbon has no sink in the model's main runs, so any that stays shuts the face, and limits the growth by assumption. A lack of deposition by the precursor alone, or a window's upper end, is therefore no sign that it's stable. In the other limit, if its carbon can also become graphite with no barrier, which may be too easy, the precursor alone first goes on depositing at 125 °C in rev-vdW-DF2. Only bare C atoms and chains become graphite, so any other fragments can jam the face, and delay that by over 100 K.", "rev-vdW-DF2": 398.0, "r²SCAN+rVV10": 398.0, "optB88-vdW": 398.0, "RPBE": 323.0}, {"member": "CoSi₂(110)", "note": "With shared crowding, 473 K. Any metal from the precursor by itself grows at this compound face's rates, though it would soon cover the face, so such growth may be false. The precursor's carbon has no sink in the model's main runs, so any that stays shuts the face, and limits the growth by assumption. A lack of deposition by the precursor alone, or a window's upper end, is therefore no sign that it's stable. In the other limit, if its carbon can also become graphite with no barrier, which may be too easy, the precursor alone first goes on depositing at 225 °C in rev-vdW-DF2. Only bare C atoms and chains become graphite, so any other fragments can jam the face, and delay that by over 100 K.", "rev-vdW-DF2": 498.0, "r²SCAN+rVV10": 448.0, "optB88-vdW": 448.0, "RPBE": 648.0}, {"member": "CoSi₂(111)", "note": "Any metal from the precursor by itself grows at this compound face's rates, though it would soon cover the face, so such growth may be false. The precursor's carbon has no sink in the model's main runs, so any that stays shuts the face, and limits the growth by assumption. A lack of deposition by the precursor alone, or a window's upper end, is therefore no sign that it's stable. In the other limit, if its carbon can also become graphite with no barrier, which may be too easy, the precursor alone first goes on depositing at 275 °C in rev-vdW-DF2. Only bare C atoms and chains become graphite, so any other fragments can jam the face, and delay that by over 100 K.", "rev-vdW-DF2": 548.0, "r²SCAN+rVV10": 473.0, "optB88-vdW": 548.0, "RPBE": 548.0}], "agreement": {"margin": 25.0, "all methods but RPBE": {"on_each_member's_sign": {"agree": 3, "disagree": 0}, "on_each_pair's_order": {"agree": 2, "disagree": 0, "too_close_to_tell": 1}}, "all methods": {"on_each_member's_sign": {"agree": 3, "disagree": 0}, "on_each_pair's_order": {"agree": 2, "disagree": 1}}, "r²SCAN+rVV10 against rev-vdW-DF2": {"on_each_member's_sign": {"agree": 3, "disagree": 0}, "on_each_pair's_order": {"agree": 2, "disagree": 0, "too_close_to_tell": 1}, "mean_difference": -41.7, "mean_absolute_difference_as_percent_of_the_mean_size": 8.7, "mean_absolute_difference_in_changes_between_members_as_percent_of_their_mean_size": 50.0}, "optB88-vdW against rev-vdW-DF2": {"on_each_member's_sign": {"agree": 3, "disagree": 0}, "on_each_pair's_order": {"agree": 3, "disagree": 0}, "mean_difference": -16.7, "mean_absolute_difference_as_percent_of_the_mean_size": 3.5, "mean_absolute_difference_in_changes_between_members_as_percent_of_their_mean_size": 33.3}, "RPBE against rev-vdW-DF2": {"on_each_member's_sign": {"agree": 3, "disagree": 0}, "on_each_pair's_order": {"agree": 2, "disagree": 1}, "mean_difference": 25.0, "mean_absolute_difference_as_percent_of_the_mean_size": 15.6, "mean_absolute_difference_in_changes_between_members_as_percent_of_their_mean_size": 150.0}}}, {"quantity": "the lowest temperature at which the precursor by itself goes on depositing if its carbon can also become graphite with no barrier, in K", "methods_and_checks": ["Our own mean-field simulations of thermal ALD on one face of the film, every 25 °C from 50 to 650 °C, with rate constants from plane-wave DFT: rev-vdW-DF2's structures and vibrations, and each functional's single points. Doses are 10 Pa of the precursor for 2 s and 100 Pa of each co-reactant for 10 s. optB88-vdW is close kin to rev-vdW-DF2, and RPBE has no dispersion, which can give a molecule a false barrier to landing. The model has only the film's own surface and buries free carbon only where a quantity says so, so it can miss the decomposition that ends a real window. It assumes that by-products never return, so that an uphill cycle can run, that a dose of Si or B limits itself, and that just one layer of a compound film can react in a cycle, and mixes freely. It also assumes that H and a co-reactant's own species don't crowd the precursor's, though in DFT's layers they do. Many windows rest on that, so a note gives rev-vdW-DF2's value with shared crowding where it differs. Each cycle has its own list of steps, whose choice can change a carbon-bearing precursor's growth hundreds of times, and decide whether there is any. A full layer can jam, since a step's products need their whole size in it, which can give a false lack of growth. Growth can be very sensitive to those sizes: making one residue 7% smaller cut one cycle's a hundredfold, and giving fragments that differ only in H their own sizes, in place of one, moved some onsets by over 200 K, in several functionals alike. Growth counts as the film's where it's near its composition, the precursor doesn't go on depositing with its residues, and no one foreign solid stays favoured, with over one atom a nm² of its foreign elements on the face, through all the doses (in unlimited growth, the precursor's) of the last cycle, or of most of the last ones where they swing. One usually is after some dose, so a real film may be impure. Growth doesn't count as self-limited where a longer dose of the precursor, or of a co-reactant with Al or Zn, was found to raise the deposit steeply, to several layers. All four functionals put every checked deposition from a halide, a carbonyl or RuO4 too far uphill, by about half of its enthalpy's mean size, so a lack of growth, or etching, may be false even where they agree. This model missed our pass mark against published processes (70% of each outcome right, and temperatures within 50 K, better than guessing their median and 75% in order). So did an earlier version, whose cases guided its changes. It ran at its own doses, on flat faces, and is fitted to no case, but wasn't built blind to any. Growth counted, self-limited or not, at any temperature that the paper tried, unless one foreign solid stayed favoured. The figures are rev-vdW-DF2's. Its new cases are too few for a pass. Of 6 processes that grew the metal, it grew it in 3, but all of those are just old cases with one more dose. In 6 that grew an oxide or a nitride, it grew no metal, but nothing else either. For 7 precursors, its temperatures of decomposition were a mean 219 K from the published ones (42% of the absolute temperature; +162 K with its sign), or 120 K (23%; +40 K) if their carbon can become graphite, against 85 K for guessing their median. Many of the published ones are only upper bounds, and one is disputed. On the old cases, which are no test of the changes, it grew the metal in 19 of the 24 that did (RPBE in 4, and rev-vdW-DF2 in 2 if every adsorbate crowds every other), and wrongly in 3 of the 11 that didn't. It was off by 78 K (16%; +58 K) in 18 lowest reported temperatures of growth, against 47 K for guessing, and by 267 K (50%; +255 K) in 8 of decomposition, or 126 K (24%; +37 K) with graphite, against 86 K. Temperatures outside 50 to 650 °C count as those ends, and without graphite 9 of the 15 precursors didn't decompose below 650 °C. Most of the processes that grew the metal burn the ligands of Ru, Rh or Ir, and none confirms the model's growth from a chloride, or of a silicide or an aluminide. The model also missed our pass mark on published processes for Co, Cu, Ni, Pt, W and four nitrides, with no silicide or aluminide among them. They were listed beforehand, but the model was then changed after runs on closely related cycles, and a few weren't calculated. In rev-vdW-DF2 it grew the metal in 13 of 15 that did (7 if every adsorbate crowds every other, and 4 in RPBE), though two of those were only a Cu precursor's own decomposition. The count stayed at 13 until more of nitrogen's steps were added, which made it 14, but that came after these results had been seen, so the gain is no test. It grew the metal in just 2 of 12 more that had been set aside as poorer tests. It grew a conducting nitride in 2 of 10 that did, and only from 450 °C. Of 28 that gave an oxide, another nitride or nothing, it wrongly grew the conductor in 11 (4 with that crowding), and nothing in 14. With O₂ or O₃ as the only co-reactant, all 12 processes of Co, Cu, Ni and W really gave oxides, but it gave the metal in 7. It was off by a mean 122 K (23% of the absolute temperature; +89 K with its sign) in 11 lowest reported temperatures of growth, most of all on the nitrides, against 79 K for guessing their median. In 11 temperatures of decomposition, many only bounds and none on Cu or Ni, it was off by 264 K (51%; +264 K), or 135 K (26%; +84 K) with graphite, against 66 K. Those figures count as 650 °C the 2 that didn't grow below that, and the 7 that didn't decompose (1 with graphite)."], "members": [{"member": "CoSi(100)", "note": "Perhaps lower in RPBE. Any metal from the precursor by itself grows at this compound face's rates, though it would soon cover the face, so such growth may be false. The precursor's carbon has no sink in the model's main runs, so any that stays shuts the face, and limits the growth by assumption. A lack of deposition by the precursor alone, or a window's upper end, is therefore no sign that it's stable. In the other limit, if its carbon can also become graphite with no barrier, which may be too easy, the precursor alone first goes on depositing at 125 °C in rev-vdW-DF2. Only bare C atoms and chains become graphite, so any other fragments can jam the face, and delay that by over 100 K.", "rev-vdW-DF2": 398.0, "r²SCAN+rVV10": 398.0, "optB88-vdW": 398.0, "RPBE": 323.0}, {"member": "CoSi₂(110)", "note": "With shared crowding, 473 K. Any metal from the precursor by itself grows at this compound face's rates, though it would soon cover the face, so such growth may be false. The precursor's carbon has no sink in the model's main runs, so any that stays shuts the face, and limits the growth by assumption. A lack of deposition by the precursor alone, or a window's upper end, is therefore no sign that it's stable. In the other limit, if its carbon can also become graphite with no barrier, which may be too easy, the precursor alone first goes on depositing at 225 °C in rev-vdW-DF2. Only bare C atoms and chains become graphite, so any other fragments can jam the face, and delay that by over 100 K.", "rev-vdW-DF2": 498.0, "r²SCAN+rVV10": 448.0, "optB88-vdW": 448.0, "RPBE": 648.0}, {"member": "CoSi₂(111)", "note": "Any metal from the precursor by itself grows at this compound face's rates, though it would soon cover the face, so such growth may be false. The precursor's carbon has no sink in the model's main runs, so any that stays shuts the face, and limits the growth by assumption. A lack of deposition by the precursor alone, or a window's upper end, is therefore no sign that it's stable. In the other limit, if its carbon can also become graphite with no barrier, which may be too easy, the precursor alone first goes on depositing at 275 °C in rev-vdW-DF2. Only bare C atoms and chains become graphite, so any other fragments can jam the face, and delay that by over 100 K.", "rev-vdW-DF2": 548.0, "r²SCAN+rVV10": 473.0, "optB88-vdW": 548.0, "RPBE": 548.0}], "agreement": {"margin": 25.0, "all methods but RPBE": {"on_each_member's_sign": {"agree": 3, "disagree": 0}, "on_each_pair's_order": {"agree": 2, "disagree": 0, "too_close_to_tell": 1}}, "all methods": {"on_each_member's_sign": {"agree": 3, "disagree": 0}, "on_each_pair's_order": {"agree": 2, "disagree": 1}}, "r²SCAN+rVV10 against rev-vdW-DF2": {"on_each_member's_sign": {"agree": 3, "disagree": 0}, "on_each_pair's_order": {"agree": 2, "disagree": 0, "too_close_to_tell": 1}, "mean_difference": -41.7, "mean_absolute_difference_as_percent_of_the_mean_size": 8.7, "mean_absolute_difference_in_changes_between_members_as_percent_of_their_mean_size": 50.0}, "optB88-vdW against rev-vdW-DF2": {"on_each_member's_sign": {"agree": 3, "disagree": 0}, "on_each_pair's_order": {"agree": 3, "disagree": 0}, "mean_difference": -16.7, "mean_absolute_difference_as_percent_of_the_mean_size": 3.5, "mean_absolute_difference_in_changes_between_members_as_percent_of_their_mean_size": 33.3}, "RPBE against rev-vdW-DF2": {"on_each_member's_sign": {"agree": 3, "disagree": 0}, "on_each_pair's_order": {"agree": 2, "disagree": 1}, "mean_difference": 25.0, "mean_absolute_difference_as_percent_of_the_mean_size": 15.6, "mean_absolute_difference_in_changes_between_members_as_percent_of_their_mean_size": 150.0}}}, {"quantity": "the width of the film's window of self-limited growth up to 400 °C, in K (25 for each temperature in it)", "methods_and_checks": ["Our own mean-field simulations of thermal ALD on one face of the film, every 25 °C from 50 to 650 °C, with rate constants from plane-wave DFT: rev-vdW-DF2's structures and vibrations, and each functional's single points. Doses are 10 Pa of the precursor for 2 s and 100 Pa of each co-reactant for 10 s. optB88-vdW is close kin to rev-vdW-DF2, and RPBE has no dispersion, which can give a molecule a false barrier to landing. The model has only the film's own surface and buries free carbon only where a quantity says so, so it can miss the decomposition that ends a real window. It assumes that by-products never return, so that an uphill cycle can run, that a dose of Si or B limits itself, and that just one layer of a compound film can react in a cycle, and mixes freely. It also assumes that H and a co-reactant's own species don't crowd the precursor's, though in DFT's layers they do. Many windows rest on that, so a note gives rev-vdW-DF2's value with shared crowding where it differs. Each cycle has its own list of steps, whose choice can change a carbon-bearing precursor's growth hundreds of times, and decide whether there is any. A full layer can jam, since a step's products need their whole size in it, which can give a false lack of growth. Growth can be very sensitive to those sizes: making one residue 7% smaller cut one cycle's a hundredfold, and giving fragments that differ only in H their own sizes, in place of one, moved some onsets by over 200 K, in several functionals alike. Growth counts as the film's where it's near its composition, the precursor doesn't go on depositing with its residues, and no one foreign solid stays favoured, with over one atom a nm² of its foreign elements on the face, through all the doses (in unlimited growth, the precursor's) of the last cycle, or of most of the last ones where they swing. One usually is after some dose, so a real film may be impure. Growth doesn't count as self-limited where a longer dose of the precursor, or of a co-reactant with Al or Zn, was found to raise the deposit steeply, to several layers. All four functionals put every checked deposition from a halide, a carbonyl or RuO4 too far uphill, by about half of its enthalpy's mean size, so a lack of growth, or etching, may be false even where they agree. This model missed our pass mark against published processes (70% of each outcome right, and temperatures within 50 K, better than guessing their median and 75% in order). So did an earlier version, whose cases guided its changes. It ran at its own doses, on flat faces, and is fitted to no case, but wasn't built blind to any. Growth counted, self-limited or not, at any temperature that the paper tried, unless one foreign solid stayed favoured. The figures are rev-vdW-DF2's. Its new cases are too few for a pass. Of 6 processes that grew the metal, it grew it in 3, but all of those are just old cases with one more dose. In 6 that grew an oxide or a nitride, it grew no metal, but nothing else either. For 7 precursors, its temperatures of decomposition were a mean 219 K from the published ones (42% of the absolute temperature; +162 K with its sign), or 120 K (23%; +40 K) if their carbon can become graphite, against 85 K for guessing their median. Many of the published ones are only upper bounds, and one is disputed. On the old cases, which are no test of the changes, it grew the metal in 19 of the 24 that did (RPBE in 4, and rev-vdW-DF2 in 2 if every adsorbate crowds every other), and wrongly in 3 of the 11 that didn't. It was off by 78 K (16%; +58 K) in 18 lowest reported temperatures of growth, against 47 K for guessing, and by 267 K (50%; +255 K) in 8 of decomposition, or 126 K (24%; +37 K) with graphite, against 86 K. Temperatures outside 50 to 650 °C count as those ends, and without graphite 9 of the 15 precursors didn't decompose below 650 °C. Most of the processes that grew the metal burn the ligands of Ru, Rh or Ir, and none confirms the model's growth from a chloride, or of a silicide or an aluminide. The model also missed our pass mark on published processes for Co, Cu, Ni, Pt, W and four nitrides, with no silicide or aluminide among them. They were listed beforehand, but the model was then changed after runs on closely related cycles, and a few weren't calculated. In rev-vdW-DF2 it grew the metal in 13 of 15 that did (7 if every adsorbate crowds every other, and 4 in RPBE), though two of those were only a Cu precursor's own decomposition. The count stayed at 13 until more of nitrogen's steps were added, which made it 14, but that came after these results had been seen, so the gain is no test. It grew the metal in just 2 of 12 more that had been set aside as poorer tests. It grew a conducting nitride in 2 of 10 that did, and only from 450 °C. Of 28 that gave an oxide, another nitride or nothing, it wrongly grew the conductor in 11 (4 with that crowding), and nothing in 14. With O₂ or O₃ as the only co-reactant, all 12 processes of Co, Cu, Ni and W really gave oxides, but it gave the metal in 7. It was off by a mean 122 K (23% of the absolute temperature; +89 K with its sign) in 11 lowest reported temperatures of growth, most of all on the nitrides, against 79 K for guessing their median. In 11 temperatures of decomposition, many only bounds and none on Cu or Ni, it was off by 264 K (51%; +264 K), or 135 K (26%; +84 K) with graphite, against 66 K. Those figures count as 650 °C the 2 that didn't grow below that, and the 7 that didn't decompose (1 with graphite)."], "members": [{"member": "CoSi(100)", "note": "Any metal from the precursor by itself grows at this compound face's rates, though it would soon cover the face, so such growth may be false. The precursor's carbon has no sink in the model's main runs, so any that stays shuts the face, and limits the growth by assumption. A lack of deposition by the precursor alone, or a window's upper end, is therefore no sign that it's stable. In the other limit, if its carbon can also become graphite with no barrier, which may be too easy, the precursor alone first goes on depositing at 125 °C in rev-vdW-DF2. Only bare C atoms and chains become graphite, so any other fragments can jam the face, and delay that by over 100 K.", "rev-vdW-DF2": 0.0, "r²SCAN+rVV10": 0.0, "optB88-vdW": 0.0, "RPBE": 0.0}, {"member": "CoSi₂(110)", "note": "With shared crowding, 250 K. Any metal from the precursor by itself grows at this compound face's rates, though it would soon cover the face, so such growth may be false. The precursor's carbon has no sink in the model's main runs, so any that stays shuts the face, and limits the growth by assumption. A lack of deposition by the precursor alone, or a window's upper end, is therefore no sign that it's stable. In the other limit, if its carbon can also become graphite with no barrier, which may be too easy, the precursor alone first goes on depositing at 225 °C in rev-vdW-DF2. Only bare C atoms and chains become graphite, so any other fragments can jam the face, and delay that by over 100 K. In rev-vdW-DF2 at 100 to 400 °C a dose converts or removes nearly all of the main solid in the one layer within reach, so with a deeper reach it might go on.", "rev-vdW-DF2": 0.0, "r²SCAN+rVV10": 0.0, "optB88-vdW": 0.0, "RPBE": 325.0}, {"member": "CoSi₂(111)", "note": "Any metal from the precursor by itself grows at this compound face's rates, though it would soon cover the face, so such growth may be false. The precursor's carbon has no sink in the model's main runs, so any that stays shuts the face, and limits the growth by assumption. A lack of deposition by the precursor alone, or a window's upper end, is therefore no sign that it's stable. In the other limit, if its carbon can also become graphite with no barrier, which may be too easy, the precursor alone first goes on depositing at 275 °C in rev-vdW-DF2. Only bare C atoms and chains become graphite, so any other fragments can jam the face, and delay that by over 100 K. In rev-vdW-DF2 at 375 °C a dose converts or removes nearly all of the main solid in the one layer within reach, so with a deeper reach it might go on.", "rev-vdW-DF2": 0.0, "r²SCAN+rVV10": 0.0, "optB88-vdW": 0.0, "RPBE": 0.0}], "agreement": {"margin": 25.0, "all methods but RPBE": {"on_each_member's_sign": {"agree": 0, "disagree": 0, "too_close_to_tell": 3}, "on_each_pair's_order": {"agree": 0, "disagree": 0, "too_close_to_tell": 3}}, "all methods": {"on_each_member's_sign": {"agree": 0, "disagree": 0, "too_close_to_tell": 3}, "on_each_pair's_order": {"agree": 0, "disagree": 0, "too_close_to_tell": 3}}, "r²SCAN+rVV10 against rev-vdW-DF2": {"on_each_member's_sign": {"agree": 0, "disagree": 0, "too_close_to_tell": 3}, "on_each_pair's_order": {"agree": 0, "disagree": 0, "too_close_to_tell": 3}, "mean_difference": 0.0, "mean_absolute_difference_as_percent_of_the_mean_size": null, "mean_absolute_difference_in_changes_between_members_as_percent_of_their_mean_size": null}, "optB88-vdW against rev-vdW-DF2": {"on_each_member's_sign": {"agree": 0, "disagree": 0, "too_close_to_tell": 3}, "on_each_pair's_order": {"agree": 0, "disagree": 0, "too_close_to_tell": 3}, "mean_difference": 0.0, "mean_absolute_difference_as_percent_of_the_mean_size": null, "mean_absolute_difference_in_changes_between_members_as_percent_of_their_mean_size": null}, "RPBE against rev-vdW-DF2": {"on_each_member's_sign": {"agree": 0, "disagree": 0, "too_close_to_tell": 3}, "on_each_pair's_order": {"agree": 0, "disagree": 0, "too_close_to_tell": 3}, "mean_difference": 108.0, "mean_absolute_difference_as_percent_of_the_mean_size": null, "mean_absolute_difference_in_changes_between_members_as_percent_of_their_mean_size": null}}}]}